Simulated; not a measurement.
{"material": "amorphous Ge₃₁Si₁₆Ga₅Te₄₈", "family": "chalcogenide glasses", "design": {"Ge": 31, "As": 0, "Sb": 0, "Si": 16, "Ga": 5, "chalcogens": {"Te": 100}}, "nominal_atomic_percent": {"Ge": 31, "Si": 16, "Ga": 5, "Te": 48.0}, "method": "One small cell of this glass, which a learned potential quenched from the melt. r²SCAN-D3 in the DFT code relaxed the atoms without spin, in a cell whose volume the potential had set, and HSE06 was run on the result. A gap lies between a cell's highest filled and lowest empty levels at Γ. The gap without tail states leaves about four orbitals per hundred atoms out of each band. The formation energy is from the elements' crystals, with no correction. The quench is many orders of magnitude faster than any real melt's, and the glass has no hydrogen or pores, so a deposited film may be denser or lighter. This composition may crystallise or unmix when it is really melted. In tests r²SCAN-D3 lowered the potential's resting cells by 20 to 75 meV/atom, so the potential's structures are approximate.", "check_against_measurements": "None of these values has been checked against measurements.", "atoms_in_the_cell": {"Ga": 4, "Ge": 25, "Si": 13, "Te": 39}, "shows_crystalline_order": false, "formation_energy_ev_per_atom": 0.04, "r2scan_gap_ev": 0.585, "r2scan_gap_without_tail_states_ev": 1.059, "hse06_gap_ev": 0.866, "hse06_gap_without_tail_states_ev": 1.386, "relaxation": {"converged": true, "steps": 17, "energy_change_ev": -1.853, "largest_force_left_ev_per_angstrom": 0.029}, "structure_from_the_learned_potential": {"cubic_cell_side_angstrom": 13.646, "positions_angstrom": {"Ga": [[11.053, 4.098, 4.153], [1.557, 0.689, 12.906], [5.203, 3.616, 11.638], [4.805, 5.325, 7.404]], "Ge": [[6.807, 13.525, 1.624], [11.827, 2.25, 9.872], [13.625, 9.63, 0.788], [5.225, 12.549, 3.257], [12.12, 3.676, 7.835], [3.3, 12.935, 8.751], [11.289, 9.665, 6.489], [4.095, 9.256, 1.074], [4.634, 7.36, 13.205], [2.962, 4.548, 10.845], [11.016, 9.782, 3.804], [8.486, 1.122, 3.048], [12.622, 6.124, 7.712], [1.794, 10.784, 3.742], [2.354, 2.628, 7.355], [0.917, 6.587, 6.132], [12.833, 0.016, 10.504], [9.316, 13.241, 8.316], [11.506, 7.435, 2.815], [11.665, 2.141, 0.731], [1.723, 2.632, 0.785], [13.246, 4.137, 0.64], [8.062, 7.355, 8.057], [5.101, 0.073, 5.5], [9.471, 4.15, 11.749]], "Si": [[3.439, 10.749, 12.947], [5.122, 8.007, 10.907], [7.219, 7.068, 10.391], [5.531, 2.475, 5.688], [13.068, 11.651, 9.108], [8.932, 10.901, 3.093], [7.137, 5.1, 11.675], [2.956, 12.728, 2.406], [5.184, 0.649, 13.625], [5.241, 10.134, 3.063], [3.279, 12.916, 0.095], [11.818, 9.667, 8.977], [9.67, 9.99, 9.834]], "Te": [[2.537, 0.056, 6.212], [12.876, 7.578, 9.89], [7.416, 8.901, 3.325], [4.47, 3.024, 0.67], [6.399, 6.87, 6.128], [9.9, 3.553, 6.461], [6.768, 6.065, 0.345], [0.21, 9.151, 5.786], [5.863, 1.075, 11.252], [5.058, 10.543, 10.969], [9.544, 5.707, 2.751], [11.984, 7.708, 0.265], [12.653, 11.433, 2.556], [9.226, 2.217, 9.842], [2.374, 6.008, 12.988], [10.437, 7.06, 6.512], [9.687, 12.294, 10.817], [12.691, 13.515, 13.208], [11.888, 12.825, 7.173], [8.582, 11.802, 0.757], [5.872, 12.681, 7.753], [3.477, 6.8, 9.272], [0.006, 2.551, 6.115], [8.481, 12.695, 4.839], [9.142, 2.442, 0.094], [8.952, 8.413, 11.659], [1.727, 10.755, 8.523], [8.138, 10.017, 7.844], [6.051, 3.108, 8.09], [7.217, 3.253, 3.997], [1.637, 1.169, 10.321], [13.29, 5.6, 3.829], [11.301, 1.564, 3.297], [3.941, 9.787, 5.183], [12.477, 4.151, 11.627], [1.089, 10.273, 12.126], [3.554, 4.069, 5.257], [1.713, 1.207, 3.044], [1.859, 8.439, 2.239]]}}, "structure_relaxed_by_dft": {"cubic_cell_side_angstrom": 13.646, "positions_angstrom": {"Ga": [[10.626, 4.038, 4.32], [1.655, 0.507, 12.937], [5.048, 3.63, 11.463], [4.858, 5.342, 7.419]], "Ge": [[6.896, 13.626, 1.612], [11.976, 2.207, 10.076], [0.085, 9.535, 0.808], [5.206, 12.651, 3.206], [11.904, 3.565, 7.974], [3.006, 12.967, 8.482], [11.467, 9.417, 6.373], [4.202, 9.22, 1.046], [4.699, 7.289, 13.124], [2.758, 4.49, 10.738], [11.086, 9.798, 3.759], [8.339, 1.152, 3.229], [12.427, 6.031, 7.916], [1.835, 10.922, 3.938], [2.209, 2.848, 7.314], [0.735, 6.218, 6.411], [13.132, 0.031, 10.461], [9.334, 13.433, 8.42], [11.652, 7.295, 3.018], [11.76, 2.413, 0.542], [1.85, 2.549, 0.58], [13.56, 4.221, 0.573], [7.883, 7.402, 7.956], [4.996, 0.114, 5.502], [9.609, 4.526, 11.335]], "Si": [[3.502, 10.717, 12.93], [5.172, 7.968, 10.812], [7.225, 6.962, 10.3], [5.448, 2.521, 5.714], [12.998, 11.726, 8.957], [9.01, 11.053, 3.255], [7.149, 4.89, 11.49], [2.929, 12.657, 2.413], [5.283, 0.716, 13.584], [5.328, 10.203, 3.128], [3.455, 12.869, 0.147], [11.753, 9.699, 8.826], [9.605, 9.926, 9.761]], "Te": [[2.352, 0.337, 6.106], [12.961, 7.697, 9.881], [7.543, 9.039, 3.447], [4.465, 3.08, 0.609], [6.387, 6.788, 5.985], [9.649, 3.289, 6.692], [6.872, 6.04, 0.145], [0.281, 8.701, 5.737], [5.845, 0.995, 11.177], [5.114, 10.513, 10.977], [9.481, 5.842, 2.839], [12.007, 7.684, 0.411], [12.645, 11.413, 2.334], [9.41, 1.854, 10.438], [2.422, 6.025, 12.974], [10.287, 6.983, 6.678], [9.602, 12.192, 10.834], [12.718, 13.533, 13.11], [11.824, 13.077, 7.187], [8.742, 11.943, 0.875], [5.555, 12.778, 7.883], [3.455, 6.75, 9.255], [13.445, 2.658, 6.062], [8.543, 12.877, 5.037], [9.359, 3.207, 0.003], [9.144, 8.12, 11.471], [1.691, 10.76, 8.517], [7.884, 9.994, 7.921], [5.838, 3.031, 8.166], [7.116, 3.343, 4.011], [2.017, 1.067, 10.282], [13.13, 5.058, 4.218], [11.0, 1.589, 3.04], [4.019, 9.727, 5.181], [13.012, 4.177, 11.517], [1.1, 10.219, 12.16], [3.492, 4.185, 5.305], [1.645, 1.188, 2.864], [1.992, 8.626, 2.374]]}}, "run_times": ["a learned potential's quench at 0.5 K/ps in LAMMPS, 4 melts to a run, 4 runs (400 atoms): 6,084 to 6,346 s each on 4 vCPUs (AMD EPYC).", "a learned potential's quench of 6 small cells in LAMMPS (81 atoms): 265 s on 4 vCPUs (AMD EPYC).", "r²SCAN-D3 relaxation, 6 runs (80 to 81 atoms): 143 to 323 s each on 16 vCPUs (AMD EPYC).", "r²SCAN-D3 single point, 6 runs (80 to 81 atoms): 9 to 26 s each on 16 vCPUs (AMD EPYC, Intel Xeon).", "HSE06 single point, 6 runs (80 to 81 atoms): 45 to 51 s each on 16 vCPUs (AMD EPYC, Intel Xeon)."]}